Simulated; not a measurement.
{"formula": "BaBiS3", "space_group": "P2_12_12_1", "property": "band gap", "method": {"name": "HSE06, without phonons or spin–orbit coupling, but for the values that name the coupling", "program": "dft", "known_error": "In our tests on 56 compounds of Tl, Pb or Bi, HSE06 without spin–orbit coupling missed the measured gap by 0.5 eV on average, and was usually too wide."}, "notes": ["HSE06's band edges were sought on its k-mesh, at points where the ground state's bands lie at or near their edges, and where its own levels pointed to a narrower gap. So a place that symmetry doesn't fix is usually taken from those bands, and is only rough.", "The change that spin–orbit coupling makes to the gap is from HSE06 made self-consistent with it.", "HSE06's band edges weren't searched for again with the coupling, so its gap with that may really be narrower.", "In our tests on 16 gaps under 4 eV, HSE06 with the coupling was 0.2 eV narrower than measured on average, and it can be 1 eV narrower in an ionic crystal.", "Coordinates of k are in the reciprocal axes of the conventional cell."], "caution": "The crystal's structure or ground state is in some doubt; see the notes after the results.", "structure": {"cell": {"a": 4.322, "b": 15.528, "c": 16.325}, "sites": [["Ba", "4a", 0.2027, 0.1153, 0.4137], ["Ba", "4a", 0.241, 0.9673, 0.1729], ["Bi", "4a", 0.2448, 0.2827, 0.7984], ["Bi", "4a", 0.2492, 0.6236, 0.5305], ["S", "4a", 0.1393, 0.705, 0.8105], ["S", "4a", 0.1389, 0.2261, 0.5856], ["S", "4a", 0.1843, 0.8245, 0.5956], ["S", "4a", 0.213, 0.9053, 0.3698], ["S", "4a", 0.227, 0.4721, 0.4704], ["S", "4a", 0.2282, 0.4286, 0.7254]], "relaxed_in": "r²SCAN+rVV10", "starting_structure": "a guess, made by putting other elements into another crystal's structure, and relaxing or resizing it with learned potentials"}, "values": {"band_gap_eV": 1.47, "gap_type": "indirect", "valence_top_at": "near k = (0.44, 0, 0)", "conduction_bottom_at": "Γ", "least_direct_gap_eV": 1.92, "least_direct_gap_at": "Γ", "band_gap_with_spin_orbit_eV": 1.15, "least_direct_gap_with_spin_orbit_eV": 1.63}, "ground_state": {"method": "r²SCAN+rVV10", "program": "dft", "energy_above_hull_meV_per_atom": 2, "band_gap_eV": 1.08, "band_gap_with_spin_orbit_eV": 0.78, "magnetic_order": "none"}, "notes_on_the_results": {"notes": ["The remaining notes are on the crystal's structure and ground state.", "The ground state's band edges weren't searched for again with spin–orbit coupling, so its gap with that may be too wide."]}, "run_times": {"this_property": ["HSE06 single point with band energies, 2 runs (40 atoms): 76 s (6 k-points, bands at 8 k-points) and 77 s (4 k-points, bands at 2 k-points) on 32 vCPUs.", "HSE06+SOC single point with band energies (40 atoms, 4 k-points, bands at 2 k-points): 5.5 min on 32 vCPUs (AMD EPYC).", "Together these used 4.3 vCPU-hours."]}}